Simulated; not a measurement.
{"series": "Pairs of Al on a site of Hf with a defect on a site of O in polar Hf0.5Zr0.5O2 with its cations ordered, at the charge -1", "what_changes": "the partner", "about": "These values are gathered from the members' own records, and the series may have further members that aren't given here. A pair of members is compared in the methods that have both. The methods disagree on it if two put it in opposite orders, each by more than any stated margin, and it's otherwise too close to tell if one is within that margin. Signs are counted likewise. A percentage is null where the mean size is within the margin. Agreement between methods doesn't show that they're right.", "quantities": [{"quantity": "the relaxation volume with the Fermi level tied to the valence band's edge, in Å³", "methods_and_checks": ["Plane-wave PAW DFT, from supercells' stresses, with each method on its own lattice. Against measurements, and as a share of their mean size, HSE06 missed the volumes of 12 dopants in Si, Ge, GaAs and diamond by 20% on average, the pressure shifts of 16 levels in Si, Ge, GaAs and InP by 19%, and the traceless dipoles of 6 defects in Si and diamond by 26%, with every clear sign right. Most of those levels' shifts are largely the band's own. No other host was checked, and so no oxide or nitride."], "members": [{"member": "F on a site of O", "HSE06": 1.0, "DD-r²SCAN": 1.1, "r²SCAN": 0.9}, {"member": "a vacancy of O", "HSE06": -6.0, "DD-r²SCAN": -6.0, "r²SCAN": -5.9}], "agreement": {"margin": 0.7, "all methods": {"on_each_member's_sign": {"agree": 2, "disagree": 0}, "on_each_pair's_order": {"agree": 1, "disagree": 0}}, "DD-r²SCAN against HSE06": {"on_each_member's_sign": {"agree": 2, "disagree": 0}, "on_each_pair's_order": {"agree": 1, "disagree": 0}, "mean_difference": 0.05, "mean_absolute_difference_as_percent_of_the_mean_size": 1.4, "mean_absolute_difference_in_changes_between_members_as_percent_of_their_mean_size": 1.4}, "r²SCAN against HSE06": {"on_each_member's_sign": {"agree": 2, "disagree": 0}, "on_each_pair's_order": {"agree": 1, "disagree": 0}, "mean_difference": 0.0, "mean_absolute_difference_as_percent_of_the_mean_size": 2.9, "mean_absolute_difference_in_changes_between_members_as_percent_of_their_mean_size": 2.9}}}]}